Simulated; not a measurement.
{"reaction": "Ni(PF3)3 + N2H4 → Ni(NH2)2(PF3)3", "what": "Oxidative addition in the gas: the metal inserts into the N–NH2 bond of N2H4.", "about": "One reaction of two uncharged molecules in the gas. The first is a precursor for atomic layer or chemical vapour deposition, a fragment of one or the product of its earlier exchanges, and the other a co-reactant, etchant, by-product or radical that it may meet. Such reactions run where doses overlap, and are only analogues of those on a surface. The reaction was listed by rule, so the same pair may react faster in another way, and its molecules may never have been made. Each is taken as a monomer, though some, such as BH3 and many of Al's, dimerise. Formulas show which atoms are joined, and no multiple bonds.", "method": {"program": "PySCF 2.15.1, in Gaussian basis sets with density fitting. Elements beyond Kr have scalar-relativistic core potentials, and lighter ones no relativity.", "search": "The learned potential OrbMol-v2 searched each molecule's shapes, conformers and spins. It sought the path from random guesses with the bonds half made, and by drawing the free molecules together, and followed each saddle down on both sides. Isomers of one complex are taken to interconvert freely.", "structures": "The lowest few forms of each molecule and the lowest path's saddles were relaxed in ωB97X-D3(BJ), in def2-TZVP with def2-SVP on C and H. So were that path's intermediates, and the reactants' complex and the deepest one where the potential binds them by over 34 kJ/mol, in one whole spin. That functional also gave the harmonic vibrations (by finite differences), the dipoles, the Mayer bond orders and the Hirshfeld charges, whose free atoms are spherical, spin-restricted Hartree–Fock ones."}, "no_result": "No minimum was found in which Ni(NH2)2(PF3)3 stays as it's written. In ωB97X-D3(BJ) the lowest of its 3 starts relaxed to a form in which a new P–N bond has formed. So no path was sought.", "run_times": ["search over shapes, conformers and spins, with the learned potential OrbMol-v2, 3 runs (6 to 19 atoms): 16 to 210 s each on 4 vCPUs (AMD EPYC).", "ωB97X-D3(BJ) relaxations and vibrations, and single points in four functionals, in PySCF, 2 runs (13 to 19 atoms): 1,761 to 4,571 s each on 32 vCPUs (AMD EPYC).", "ωB97X-D3(BJ) relaxations and vibrations, and single points in four functionals, in PySCF (6 atoms): 35 s on 4 vCPUs (AMD EPYC)."]}